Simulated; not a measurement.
{"formula": "Hf2NiRh", "space_group": "P2_1/m", "property": "orbital make-up of the electronic states", "method": {"name": "r²SCAN, with Löwdin's projections of the states", "program": "our DFT code", "known_error": "In our tests on 61 crystals, our DFT code and VASP agreed within 0.05 eV on a centre and 1 point on a share nine times in ten, but another choice of orbitals often changes a share by 10 to 60% of itself, and typically moves a centre by 0.1 eV, or by 0.3 for an early metal's d and 0.7 for a metal's p."}, "notes": ["Our DFT code projects the states on free atoms' orbitals, made orthogonal by Löwdin's method, and our own script averages over energy, so counts and shares are approximate.", "A shell's centre is the mean energy of the middle 80% of its filled states, over all its element's atoms, and its marks are the means around their 10% and 90% points. Its count includes its share of the bonds, so a formally empty shell has one too.", "Energies are from the Fermi level, and states are counted down to −12 eV, or −17 for Hf 5d. A shell may have gaps between its marks, so its centre is a mean and needn't be a level. Weight in a distant band can pull a mark far out, and the centre too.", "Densities of states are of both spins, and are converged to about 5%, except beside narrow peaks and in dips. Those at the Fermi level are averaged over about 0.1 eV, so beside a steep edge they take in its tail.", "The rest of the states lies in shells that aren't named, such as most elements' outer s, or in no orbital, as between the atoms. Most metals' empty p shells aren't projected on, so their neighbours' counts and shares take in part of that weight.", "These states are calculated without spin–orbit coupling, which would split Hf 5d."], "structure": {"cell": {"a": 5.202, "b": 4.214, "c": 6.478, "beta": 108.13}, "sites": [["Hf", "2e", 0.2094, 0.25, 0.4306], ["Hf", "2e", 0.2244, 0.25, 0.93], ["Ni", "2e", 0.6746, 0.25, 0.2995], ["Rh", "2e", 0.6793, 0.25, 0.7885]], "relaxed_in": "r²SCAN", "starting_structure": "a guess, made by putting other elements into a known structure and scaling its cell"}, "values": {"filled_shells": {"Hf 5d": {"electrons_per_atom": 3.0, "centre_eV": -2.55, "lower_mark_eV": -4.6, "upper_mark_eV": -0.4}, "Ni 3d": {"electrons_per_atom": 8.8, "centre_eV": -2.18, "lower_mark_eV": -3.6, "upper_mark_eV": -1.3}, "Rh 4d": {"electrons_per_atom": 8.3, "centre_eV": -3.19, "lower_mark_eV": -4.5, "upper_mark_eV": -1.6}}, "states_at_the_fermi_level_per_eV_per_atom": 0.61, "mean_states_per_eV_per_atom_in_ranges_from_the_fermi_level": {"−1.5 to 0 eV": 0.66, "−0.3 to 0 eV": 0.67, "0 to 0.3 eV": 0.55, "0 to 1.5 eV": 0.7}, "shares_at_the_fermi_level_percent": {"Hf 5d": 60, "Ni 3d": 12, "Rh 4d": 8, "the rest": 20}, "states_at_the_fermi_level_per_eV_per_atom_of_its_element": {"Hf 5d": 0.73, "Ni 3d": 0.29, "Rh 4d": 0.2}}, "ground_state": {"method": "r²SCAN", "program": "our DFT code", "energy_above_hull_meV_per_atom": 30, "magnetic_order": "none"}, "notes_on_the_results": {"notes": ["Within 1.5 eV of the Fermi level the density of states, per eV and atom and averaged over about 0.1 eV, is highest (1.17) at the lower end of that range. Within 1.5 eV of the Fermi level it is lowest (0.44) at −1.25 eV."]}, "run_times": {"this_property": ["Our DFT code, r²SCAN single point with density of states (8 atoms, 378 k-points, 2,288-point k-mesh for the density of states): 44 s on 16 vCPUs (AMD EPYC)."]}}